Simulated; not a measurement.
{"formula": "NbNi6In", "space_group": "P4/mmm", "property": "plasma frequency and Fermi velocity", "method": {"name": "r²SCAN", "program": "The DFT code and BoltzTraP2 26.3.1", "known_error": "In our tests on 28 metals, its plasma frequencies missed the measured ones by 13% in the median and were mostly too high, most of all in the magnets Fe and FeSn, at 1.7 and 2.6 times the measured."}, "notes": ["BoltzTraP2 interpolated the bands from 195 irreducible k-points. The sums over the Fermi surface are at 300 K, without spin–orbit coupling. The plasma frequency is Drude's, unscreened. All electrons are taken to have one mean free path λ, which isn't calculated. Correlations that make electrons heavier are left out."], "values": {"plasma_frequency_eV": 2.31, "rms_fermi_velocity_1e5_m_per_s": 4.24, "resistivity_times_mean_free_path_1e-16_ohm_m2": 43.0, "lowest_plasma_frequency_eV": 2.18, "highest_plasma_frequency_eV": 2.37, "resistivity_times_mean_free_path_along_best_axis_1e-16_ohm_m2": 40.6, "resistivity_times_mean_free_path_along_worst_axis_1e-16_ohm_m2": 48.8}, "structure": {"cell": {"a": 3.667, "c": 7.309}, "sites": [["Nb", "1a", 0, 0, 0], ["Ni", "1c", 0.5, 0.5, 0], ["Ni", "1d", 0.5, 0.5, 0.5], ["Ni", "4i", 0, 0.5, 0.2406], ["In", "1b", 0, 0, 0.5]], "relaxed_in": "r²SCAN", "starting_structure": "a guess, made by putting other elements into a structure that a learned potential had relaxed, and scaling its cell"}, "ground_state": {"method": "r²SCAN", "program": "dft", "energy_above_hull_meV_per_atom": 0, "magnetic_order": "none"}, "notes_on_the_results": {"notes": ["The plasma frequency is 2.37 eV in the ab plane and 2.18 along c, with a root mean square of 2.31. On their own k-mesh, these sums have 0.14 states per eV and atom at the Fermi level.", "The resistivity times λ is 40.6 × 10⁻¹⁶ Ω m² in the ab plane and 48.8 along c, with a harmonic mean of 43.0."]}, "run_times": {"this_property": ["r²SCAN single point with band energies, 2 runs (8 atoms, 432 k-points): 14 s (bands at 90 k-points) and 18 s (bands at 195 k-points) on 4 vCPUs (Intel Xeon).", "r²SCAN single point with band energies (8 atoms, 432 k-points, bands at 320 k-points): 10 s on 16 vCPUs (AMD EPYC).", "BoltzTraP2, band interpolation and Boltzmann transport, 2 runs (8 atoms, 7 bands): 4 s (90 irreducible k-points) and 4 s (195 irreducible k-points) on 4 vCPUs (Intel Xeon).", "Together these used 5.3 vCPU-minutes."]}}